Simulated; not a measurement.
{"property": "cleavage", "host": "GaSb", "host_structure": "zinc-blende", "plane": "(1 1 0)", "series": ["The cleavage of zinc-blende GaSb", "The cleavage of zinc-blende crystals on (1 1 0)"], "definition": "The work of separation is the energy to part the crystal at a cut, per unit area, and so is the sum of the two new faces' energies. The rigid one moves the two sides apart with no atom relaxed, and the traction is its slope with the opening. The cut is the one with the lowest relaxed work that was found in the plane's own cell, and the lowest work also counts any wider cell that was searched. Griffith's toughness is the stress intensity at which a sharp mode-I crack on this plane releases the lowest work, by anisotropic elasticity in plane strain. It is given as a range over the directions of the crack's front. It leaves out lattice trapping and plastic flow, so a ductile metal's real toughness is far higher. The z axis is the plane's normal, so a slab's upper face is (1 1 0).", "method": "r²SCAN in VASP 6.6.1 (a patched build), on 18 atoms that are 19.5 Å thick, in a cell of 4.34 × 6.14 Å, with about 12.5 Å of vacuum once they're apart. The learned potential PET-MAD ranked 2 cuts of the plane's own cell, and searched the lowest for other forms, in 34 relaxations from shakes and bursts of heat. It searched 3 doubled cells and the 2×2 one likewise, for reconstructions and stepped cuts, in 1619 more. r²SCAN then relaxed the starts that are listed, and every value and structure here is DFT's. No atom was added or removed, and a reconstruction of a longer period would be missed. Proposed forms in which a layer peels off were left out, since in a metastable crystal they begin another phase. So were clean faces on which the search's heat or hard shakes had put an atom on another element's site, or sunk one metal below another, which takes diffusion. The slab's middle, with 6 of its atoms, was held as in the crystal. The rest was relaxed on 18 k-points, and the energy is on 50 k-points, with Gaussian smearing of 0.1 eV and, where its faces differ, a dipole correction. A relaxation had that only if the slab has a gap and its two vacuum levels differ by over 1 eV. The closed cell has the same points in the plane, and its cut was opened by lengthening its third vector, with fewer points along that as it opens. All values are from plane waves to 600 eV and the PAW datasets Ga_h and Sb_d_GW. Stresses were corrected for the basis's Pulay stress. Moments, parallel on each face, were tried on the atoms that lose bonds, in the rigid cut and in any low slab with a gap under 0.6 eV. A magnetic state is given if it's over 4 meV lower, so where moments are just setting in, a traction can be too high by a few per cent of the peak. PBEsol and r²SCAN+rVV10 repeated the key energies, and the traction at r²SCAN's peak, as single points on its structures, strained to their own lattices, but for r²SCAN+rVV10, which is on r²SCAN's. HSE06 repeated the relaxed work on the unstrained structures and 8 k-points, with r²SCAN's change to the finer mesh added. The other functionals had the starting moments of r²SCAN's magnetic states, and tried no others. Bader's charges are from critic2. Neighbours are listed out to 3.24 Å, or to 1.22 times the nearest one's distance if that is more, and gaps are those on the k-mesh. There is no spin–orbit coupling, zero-point motion or temperature.", "known_errors": "On the cases calculated so far, the main method missed its check against published measurements, most of them taken from abstracts or at second hand: Griffith's toughness was off by 31% (0.18 MPa√m) at the median of 37 measured planes of brittle crystals, and too low in 25, and the order was right in 92% of the pairs whose measurements differ by over 30%. The plane of lowest toughness was one that is seen to cleave most readily in 36 of 47 crystals. In a sample of planes, a finer k-mesh or a thicker slab moved the work by under 1%, but by 3% where a face reconstructs deeply. Single points in a second code, our DFT code, on the same structures gave most works within 2%, and all within about 4%. With dispersion a slab still attracts its images: twice the vacuum raised such functionals' works by up to 0.013 J/m², which is 3% of a layered crystal's. A harder search of the wider cells was then added wherever a wider form competes, except in metallic elements, but such a plane may have a still lower one. The traction is that of the cut of the lowest rigid work, and on the learned potential another cut's peak is over 10% lower in 4% of planes.", "rigid_work_of_separation_J_per_m2": {"r2SCAN": 1.974, "PBEsol": 1.915, "r2SCAN+rVV10": 2.21}, "relaxed_work_of_separation_J_per_m2": {"r2SCAN": 1.124, "PBEsol": 1.125, "r2SCAN+rVV10": 1.364, "HSE06": 1.074}, "agreement_on_the_lowest_work": "The methods span 0.29 J/m², or 25% of their mean size.", "peak_traction_GPa": {"r2SCAN": 12.4, "PBEsol": 12.1, "r2SCAN+rVV10": 13.0}, "agreement_on_the_traction": "The methods span 0.9 GPa, or 7% of their mean size.", "opening_at_the_peak_r2SCAN_ang": 0.6, "Griffith_toughness_r2SCAN_MPa_sqrt_m": [0.307, 0.329], "stiffness_along_the_normal_r2SCAN_GPa": 104, "cut": {"bonds_broken_in_the_cell": "2 Ga–Sb of 2.66 Å", "outermost_atoms": "1 Ga + 1 Sb on both faces", "gap_between_its_atomic_planes_ang": 2.17, "bonds_broken_per_nm2": 7.5, "rigid_work_per_broken_bond_r2SCAN_eV": 1.64}, "perfect_crystal_r2SCAN": {"space_group": "F-43m (216)", "conventional_cell_to_which_the_indices_refer": {"a_ang": 6.135}, "gap_eV": 0.38, "atoms": [{"element": "Ga", "neighbours_ang": "4 Sb at 2.657", "bader_charge_e": 0.36}, {"element": "Sb", "neighbours_ang": "4 Ga at 2.657", "bader_charge_e": -0.36}]}, "rigid_opening_r2SCAN": {"columns": ["opening_ang", "energy_J_per_m2", "traction_GPa", "gap_eV"], "rows": ["0 | 0.0 | 0.0 | 0.38", "0.15 | 0.048 | 5.9 | 0.31", "0.3 | 0.166 | 9.34 | 0.26", "0.45 | 0.328 | 11.5 | 0.23", "0.6 | 0.509 | 12.4 | 0.2", "0.68 | 0.609 | 12.4 | 0.18", "0.8 | 0.757 | 12.3 | 0.16", "1.05 | 1.049 | 11.0 | 0.12", "1.4 | 1.381 | 8.18 | 0.09", "1.9 | 1.686 | 4.24 | 0.0", "2.6 | 1.879 | 1.43 | 0.0", "3.6 | 1.951 | 0.18 | 0.0", "apart | 1.974 | – | 0.0"]}, "starts_on_the_coarser_mesh_r2SCAN": [{"start": "the rigid cut", "work_J_per_m2": 1.12, "ended": "as the one given"}, {"start": "a shake of the best", "work_J_per_m2": 1.12}], "relaxed_slab_r2SCAN": {"slab_gap_eV": 0.68, "ionisation_energy_of_the_highest_filled_level_which_may_be_a_surface_state_eV": 4.67, "outermost_atoms_of_either_face": [{"element": "Sb", "depth_ang": 0.0, "moved_outwards_ang": 0.26, "moved_sideways_ang": 0.2, "neighbours_ang": "2 Ga at 2.634, 1 Ga at 2.682", "bader_charge_e": -0.29}, {"element": "Ga", "depth_ang": 0.77, "moved_outwards_ang": -0.51, "moved_sideways_ang": 0.45, "neighbours_ang": "1 Sb at 2.621, 2 Sb at 2.634", "bader_charge_e": 0.32}, {"element": "Ga", "depth_ang": 2.34, "moved_outwards_ang": 0.09, "moved_sideways_ang": 0.03, "neighbours_ang": "2 Sb at 2.665, 2 Sb at 2.681", "bader_charge_e": 0.34}, {"element": "Sb", "depth_ang": 2.46, "moved_outwards_ang": -0.03, "moved_sideways_ang": 0.02, "neighbours_ang": "1 Ga at 2.621, 3 Ga at 2.667", "bader_charge_e": -0.37}], "structure": {"cell_ang": [[4.338, 0.0, 0.0], [0.0, 6.135, 0.0], [0.0, 0.0, 29.9]], "atoms_ang": ["Ga 4.338 6.590 6.756", "Sb 2.169 1.737 5.990", "Ga 6.507 9.178 8.332", "Sb 4.338 4.587 8.447", "Ga 8.677 12.290 10.610", "Sb 6.507 7.691 10.563", "Ga 10.846 15.338 12.757", "Sb 8.677 10.737 12.757", "Ga 13.015 18.406 14.927", "Sb 10.846 13.804 14.927", "Ga 15.184 21.473 17.096", "Sb 13.015 16.872 17.096", "Ga 17.353 24.561 19.243", "Sb 15.184 19.962 19.290", "Ga 19.522 27.584 21.521", "Sb 17.353 22.992 21.406", "Ga 21.691 31.131 23.097", "Sb 19.522 26.278 23.863"]}}, "run_times": ["r²SCAN relaxation of the crystal, in VASP (2 atoms): 235 s on 16 vCPUs (AMD EPYC).", "a search of cuts and their faces on the learned potential PET-MAD (18 atoms): 115 s on 16 vCPUs (AMD EPYC).", "r²SCAN relaxation of a slab, in VASP (18 atoms): 3,235 s on 16 vCPUs (AMD EPYC).", "r²SCAN relaxation of a slab, from a shake, in VASP (18 atoms): 20,129 s on 16 vCPUs (AMD EPYC).", "r²SCAN single point of the closed cell, in VASP, 2 runs (18 atoms): 367 to 1,848 s each on 16 vCPUs (AMD EPYC).", "r²SCAN single point of a slab, in VASP, 3 runs (18 atoms): 592 to 15,977 s each on 16 vCPUs (AMD EPYC).", "r²SCAN single point of a partly opened cut, in VASP, 11 runs (18 atoms): 1,390 to 3,203 s each on 16 vCPUs (AMD EPYC, Intel Xeon).", "PBEsol relaxation of the crystal, in VASP (2 atoms): 38 s on 16 vCPUs (AMD EPYC).", "PBEsol single point of the closed cell, in VASP (18 atoms): 279 s on 16 vCPUs (AMD EPYC).", "PBEsol single point of a slab, in VASP, 2 runs (18 atoms): 469 to 717 s each on 16 vCPUs (AMD EPYC).", "PBEsol single point of a partly opened cut, in VASP (18 atoms): 348 s on 16 vCPUs (Intel Xeon).", "r²SCAN+rVV10 single point of the closed cell, in VASP (18 atoms): 1,653 s on 16 vCPUs (Intel Xeon).", "r²SCAN+rVV10 single point of a slab, in VASP, 2 runs (18 atoms): 2,400 to 2,964 s each on 16 vCPUs (AMD EPYC).", "r²SCAN+rVV10 single point of a partly opened cut, in VASP (18 atoms): 2,824 s on 16 vCPUs (AMD EPYC).", "HSE06 single point of the closed cell, in VASP (18 atoms): 7,874 s on 32 vCPUs (AMD EPYC).", "HSE06 single point of a slab, in VASP (18 atoms): 9,642 s on 32 vCPUs (AMD EPYC).", "a search of faces in a wider cell on the learned potential PET-MAD, 4 runs (36 to 72 atoms): 728 to 4,617 s each on 16 vCPUs (AMD EPYC, Intel Xeon).", "r²SCAN phonons and stiffness of the unstrained crystal, in VASP (32 atoms): 6,868 s on 32 vCPUs (Intel Xeon)."]}